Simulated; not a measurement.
{"step": "CHNH2* → NH2* + CH*", "face": "Al₃Ta(110)", "method": "r²SCAN+rVV10 single points in two plane-wave PAW programs, our DFT code and VASP 6.6.1 (at 600 eV, mostly on its GW or hard potentials, with real-space projectors and from a rough start in RPBE), on a saddle and the minima on its two sides, as rev-vdW-DF2 made them from a learned potential's path. They share the slab of 84 atoms, the k-mesh and the smearing. Both values are without spin, so that they can be compared. rev-vdW-DF2 found no moment at the saddle, though r²SCAN may have a lower, magnetic state. The minima needn't be the lowest states of the reactants and products, and a star marks what is adsorbed. This tests the programs, and says nothing of the functional's own error.", "bonded": {"before": "C to 2 Al and 1 Ta; N to 1 Al", "top": "C to 2 Al and 1 Ta; N to 1 Al", "after": "C to 2 Al and 1 Ta; N to 2 Al"}, "top_above_the_minimum_before_it_eV": {"our DFT code": 0.727, "VASP": 0.73, "difference": "0.003 eV, 0.4% of their mean size"}, "top_above_the_minimum_after_it_eV": {"our DFT code": 1.788, "VASP": 1.789, "difference": "0.001 eV, 0.1% of their mean size"}, "run_times": ["r²SCAN+rVV10 single point on a slab in our DFT code, with a search for lower electronic states, 3 runs (89 atoms): 138 to 394 s each on 16 vCPUs (AMD EPYC, Intel Xeon)."]}